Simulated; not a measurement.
{"formula": "Ba(AsF6)2", "space_group": "P1", "property": "infrared spectrum", "method": {"name": "r²SCAN+rVV10, from the harmonic vibrations at Γ and the Born charges, with the response to a field in r²SCAN", "program": "dft", "known_error": "In our tests of r²SCAN on 200 measured infrared and Raman lines of 41 crystals, half of the frequencies were within 1.6% and nine in ten within 7%, soft ones worst, but no intensity was compared with a measurement."}, "notes": ["By symmetry, the optical modes are 42A, seen in both Raman and infrared spectra.", "Only a few kinds of bond are examined in naming a mode's motion, so it may also stretch others.", "The lines are at their harmonic, transverse frequencies. Stability away from Γ wasn't calculated. Intensities are areas, averaged over directions and for a mole of the formula as it's written. A relative one has the largest as 100. Only the main shares of the kinetic energy are given.", "The remaining notes are on the crystal's structure and ground state.", "The gap of a halide in r²SCAN+rVV10 is typically 25 to 35% too narrow, by our tests."], "caution": "Some of these results are doubtful; see the notes after them.", "values": {"infrared_active_lines": 42, "strongest_line_cm-1": 673, "its_intensity_km_per_mol": 325, "total_intensity_km_per_mol": 2837, "highest_polar_longitudinal_frequency_cm-1": 784, "lines": [{"frequency_cm-1": 42, "symmetry": "A", "relative_intensity": 0, "raman_active": true, "kinetic_energy": "F 65%, As 32%", "motion": "shifts AsF₆ groups"}, {"frequency_cm-1": 50, "symmetry": "A", "relative_intensity": 2, "raman_active": true, "kinetic_energy": "F 58%, As 28%", "motion": "shifts AsF₆ groups"}, {"frequency_cm-1": 69, "symmetry": "A", "relative_intensity": 5, "raman_active": true, "kinetic_energy": "F 62%, Ba 23%"}, {"frequency_cm-1": 85, "symmetry": "A", "relative_intensity": 6, "raman_active": true, "kinetic_energy": "F 70%, Ba 22%", "motion": "turns AsF₆ groups"}, {"frequency_cm-1": 92, "symmetry": "A", "relative_intensity": 0, "raman_active": true, "kinetic_energy": "F 93%", "motion": "turns AsF₆ groups"}, {"frequency_cm-1": 94, "symmetry": "A", "relative_intensity": 3, "raman_active": true, "kinetic_energy": "F 82%", "motion": "turns AsF₆ groups"}, {"frequency_cm-1": 98, "symmetry": "A", "relative_intensity": 6, "raman_active": true, "kinetic_energy": "F 77%, Ba 20%", "motion": "turns AsF₆ groups"}, {"frequency_cm-1": 105, "symmetry": "A", "relative_intensity": 3, "raman_active": true, "kinetic_energy": "F 84%", "motion": "turns AsF₆ groups"}, {"frequency_cm-1": 116, "symmetry": "A", "relative_intensity": 3, "raman_active": true, "kinetic_energy": "F 65%, As 26%", "motion": "shifts AsF₆ groups"}, {"frequency_cm-1": 120, "symmetry": "A", "relative_intensity": 6, "raman_active": true, "kinetic_energy": "F 69%, Ba 24%", "motion": "turns AsF₆ groups"}, {"frequency_cm-1": 127, "symmetry": "A", "relative_intensity": 10, "raman_active": true, "kinetic_energy": "F 65%, Ba 28%"}, {"frequency_cm-1": 145, "symmetry": "A", "relative_intensity": 14, "raman_active": true, "kinetic_energy": "Ba 53%, F 39%"}, {"frequency_cm-1": 234, "symmetry": "A", "relative_intensity": 0, "raman_active": true, "kinetic_energy": "F 100%", "motion": "bends AsF₆ groups"}, {"frequency_cm-1": 236, "symmetry": "A", "relative_intensity": 0, "raman_active": true, "kinetic_energy": "F 100%", "motion": "bends AsF₆ groups"}, {"frequency_cm-1": 247, "symmetry": "A", "relative_intensity": 0, "raman_active": true, "kinetic_energy": "F 99%", "motion": "bends AsF₆ groups"}, {"frequency_cm-1": 249, "symmetry": "A", "relative_intensity": 0, "raman_active": true, "kinetic_energy": "F 100%", "motion": "bends AsF₆ groups"}, {"frequency_cm-1": 252, "symmetry": "A", "relative_intensity": 0, "raman_active": true, "kinetic_energy": "F 99%", "motion": "bends AsF₆ groups"}, {"frequency_cm-1": 257, "symmetry": "A", "relative_intensity": 0, "raman_active": true, "kinetic_energy": "F 100%", "motion": "bends AsF₆ groups"}, {"frequency_cm-1": 355, "symmetry": "A", "relative_intensity": 8, "raman_active": true, "kinetic_energy": "F 95%", "motion": "bends AsF₆ groups"}, {"frequency_cm-1": 357, "symmetry": "A", "relative_intensity": 5, "raman_active": true, "kinetic_energy": "F 90%", "motion": "bends AsF₆ groups"}, {"frequency_cm-1": 358, "symmetry": "A", "relative_intensity": 13, "raman_active": true, "kinetic_energy": "F 88%", "motion": "bends AsF₆ groups"}, {"frequency_cm-1": 363, "symmetry": "A", "relative_intensity": 33, "raman_active": true, "kinetic_energy": "F 73%, As 27%", "motion": "bends AsF₆ groups"}, {"frequency_cm-1": 364, "symmetry": "A", "relative_intensity": 29, "raman_active": true, "kinetic_energy": "F 72%, As 28%", "motion": "bends AsF₆ groups"}, {"frequency_cm-1": 367, "symmetry": "A", "relative_intensity": 63, "raman_active": true, "kinetic_energy": "F 76%, As 24%", "motion": "bends AsF₆ groups"}, {"frequency_cm-1": 369, "symmetry": "A", "relative_intensity": 19, "raman_active": true, "kinetic_energy": "F 88%", "motion": "bends AsF₆ groups"}, {"frequency_cm-1": 376, "symmetry": "A", "relative_intensity": 2, "raman_active": true, "kinetic_energy": "F 97%", "motion": "bends AsF₆ groups"}, {"frequency_cm-1": 378, "symmetry": "A", "relative_intensity": 31, "raman_active": true, "kinetic_energy": "F 91%", "motion": "bends AsF₆ groups"}, {"frequency_cm-1": 393, "symmetry": "A", "relative_intensity": 50, "raman_active": true, "kinetic_energy": "F 80%, As 20%", "motion": "bends AsF₆ groups"}, {"frequency_cm-1": 395, "symmetry": "A", "relative_intensity": 51, "raman_active": true, "kinetic_energy": "F 80%, As 20%", "motion": "bends AsF₆ groups"}, {"frequency_cm-1": 414, "symmetry": "A", "relative_intensity": 2, "raman_active": true, "kinetic_energy": "F 79%, As 21%", "motion": "bends AsF₆ groups"}, {"frequency_cm-1": 483, "symmetry": "A", "relative_intensity": 18, "raman_active": true, "kinetic_energy": "F 98%", "motion": "stretches As–F antisymmetrically"}, {"frequency_cm-1": 495, "symmetry": "A", "relative_intensity": 13, "raman_active": true, "kinetic_energy": "F 97%", "motion": "stretches As–F antisymmetrically"}, {"frequency_cm-1": 528, "symmetry": "A", "relative_intensity": 29, "raman_active": true, "kinetic_energy": "F 97%", "motion": "stretches As–F antisymmetrically"}, {"frequency_cm-1": 538, "symmetry": "A", "relative_intensity": 10, "raman_active": true, "kinetic_energy": "F 97%", "motion": "stretches As–F antisymmetrically"}, {"frequency_cm-1": 627, "symmetry": "A", "relative_intensity": 64, "raman_active": true, "kinetic_energy": "F 93%", "motion": "stretches As–F"}, {"frequency_cm-1": 645, "symmetry": "A", "relative_intensity": 1, "raman_active": true, "kinetic_energy": "F 95%", "motion": "stretches As–F"}, {"frequency_cm-1": 673, "symmetry": "A", "relative_intensity": 100, "raman_active": true, "kinetic_energy": "F 74%, As 26%", "motion": "stretches As–F antisymmetrically"}, {"frequency_cm-1": 674, "symmetry": "A", "relative_intensity": 59, "raman_active": true, "kinetic_energy": "F 73%, As 27%", "motion": "stretches As–F antisymmetrically"}, {"frequency_cm-1": 733, "symmetry": "A", "relative_intensity": 43, "raman_active": true, "kinetic_energy": "F 81%, As 19%", "motion": "stretches As–F antisymmetrically"}, {"frequency_cm-1": 739, "symmetry": "A", "relative_intensity": 82, "raman_active": true, "kinetic_energy": "F 77%, As 23%", "motion": "stretches As–F antisymmetrically"}, {"frequency_cm-1": 754, "symmetry": "A", "relative_intensity": 84, "raman_active": true, "kinetic_energy": "F 80%, As 20%", "motion": "stretches As–F antisymmetrically"}, {"frequency_cm-1": 778, "symmetry": "A", "relative_intensity": 3, "raman_active": true, "kinetic_energy": "F 76%, As 24%", "motion": "stretches As–F antisymmetrically"}]}, "structure": {"cell": {"a": 4.907, "b": 5.307, "c": 9.556, "alpha": 76.6, "beta": 74.54, "gamma": 62.52}, "sites": [["Ba", "1a", 0, 0, 0], ["As", "1a", 0.4859, 0.5433, 0.2646], ["As", "1a", 0.9002, 0.6747, 0.7371], ["F", "1a", 0.0508, 0.512, 0.9065], ["F", "1a", 0.1001, 0.8836, 0.7138], ["F", "1a", 0.0845, 0.7476, 0.2861], ["F", "1a", 0.2105, 0.407, 0.652], ["F", "1a", 0.4546, 0.4612, 0.0965], ["F", "1a", 0.4509, 0.2412, 0.3538], ["F", "1a", 0.5191, 0.8523, 0.1496], ["F", "1a", 0.5228, 0.6446, 0.4104], ["F", "1a", 0.5892, 0.9331, 0.8489], ["F", "1a", 0.6913, 0.4653, 0.7942], ["F", "1a", 0.7356, 0.8453, 0.5885], ["F", "1a", 0.8889, 0.3548, 0.2093]], "relaxed_in": "r²SCAN+rVV10", "starting_structure": "a guess, made by putting other elements into another crystal's structure, and relaxing or resizing it with learned potentials"}, "ground_state": {"method": "r²SCAN+rVV10", "program": "dft", "energy_above_hull_meV_per_atom": 0, "magnetic_order": "none"}, "notes_on_the_results": {"notes": ["The second strongest line, at 754 cm⁻¹, is 84% as strong as the strongest, so a small error could make them change places.", "The Born charges, as means over directions and each element's atoms, are 2.60 for Ba, 3.85 for As and −0.86 for F. A line's dipole needn't follow from the mean Born charges, since their principal values run from −1.51 to −0.53 for F."]}, "run_times": {"this_property": ["r²SCAN+rVV10 finite-difference Γ-point phonons with their ground state (15 atoms, 60 k-points): 3.5 min on 16 vCPUs (AMD EPYC).", "r²SCAN DFPT permittivity and Born charges with their ground state (15 atoms, 60 k-points, further k-points of its own for the field's response): 15 s on 16 vCPUs (AMD EPYC).", "Together these used 59 vCPU-minutes."]}}